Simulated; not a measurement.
{"property": "nucleation of a metal on a surface: a small cluster", "metal": "Rh", "atoms": 3, "substrate": "bare InP(110)", "series": ["Rh clusters on bare InP(110), by the number of atoms", "Clusters of 3 atoms on bare InP(110), by the metal", "Clusters of 3 Rh atoms, by the substrate"], "slab": "The slab was cut from the bulk crystal, with 5 atomic layers and a bare, relaxed back. The lowest 2 are held. Its cell has 60 atoms.", "method": "Plane-wave PAW DFT, with a dipole correction, a 2×2 k-mesh shifted off Γ and 0.03 eV of Gaussian smearing, from which the energies are extrapolated to none. r²SCAN+rVV10 (cutoff 450 eV) chose the structures. PBEsol (420 eV) and rev-vdW-DF2 (420 eV) relaxed those again wherever they give a value, with no wider search. All are on r²SCAN+rVV10's lattice. In the DFT code each final energy had a search for lower electronic states with collinear spins, which doesn't try every magnetic order. There is no spin–orbit, zero-point or thermal term, and no vibrations were calculated. The free atom is in each method's lowest state, which needn't be the real atom's.", "search": "The learned potentials PET-MAD-S v1.6.0 and PET-OMat-S v1.0.0 (with D3) and a third one relaxed 594 random, grown and altered starts, some of them as deep as the lone adatom, and any that split or came within 4.3 Å of its periodic image was dropped. r²SCAN+rVV10 at 450 eV on a 1×1 k-mesh shifted off Γ began to relax 16 of their low structures, and went on with 6, of which 3 had the full settings. A potential also chose some of the relaxations' steps, but every structure here ends on DFT's own forces (at most 0.06 eV/Å, or 0.08 in the other relaxed methods). The lone adatom was relaxed from a structure that another search had found.", "definitions": "On the learned potentials most of this metal's clusters break bonds of this surface, so flat and heaped ones aren't compared. The energies are of the lowest structure that was met by relaxing clusters onto the surface, and include any reaction, so the binding against free atoms is only a lower bound. A positive binding is a gain.", "known_errors": "This method missed our own marks against measurements. In r²SCAN+rVV10, dimers' binding on metals had a median error of 47% (0.09 eV; always guessing the measured median gives 34%), too strong in 6 of 14, with the right sign in 10 of 11 changes over 0.1 eV. Lone atoms' binding, nearly all on metals, had a median error of 26% (0.53 eV; always guessing the measured median gives 15%), too strong in 21 of 26, with the right sign in 48 of 62 changes over 0.1 eV. Whether the flat cluster of six is the lower gave the observed wetting in 50 of 59 pairs, and wrongly said 'wets' in 9 and 'does not wet' in 0, while guessing that metals alone are wetted gets 50. No nitride, silica or passivated face was among these. A search of twice the effort from another seed, on 5 random pairs of this sort, ended over 0.1 eV lower for 3 of 10 structures and as much higher for 1 (by at most 0.6 eV, or 4% of that one's binding against free atoms).", "doubts": ["Some of these results are doubtful; see the notes after them."], "energies_eV": {"binding per atom, against lone adatoms": {"r²SCAN+rVV10": 0.73, "PBEsol": 0.72, "rev-vdW-DF2": 0.55}, "energy per atom over the bulk metal": {"r²SCAN+rVV10": 0.25, "PBEsol": 0.09, "rev-vdW-DF2": 0.09}, "binding per atom, against free atoms": {"r²SCAN+rVV10": 5.54, "PBEsol": 6.58, "rev-vdW-DF2": 6.02}}, "agreement_on_the_sign": {"binding per atom, against lone adatoms": "all 3 methods agree"}, "structures_in_r²SCAN+rVV10": {"surface_cell_ang": [[12.49, 0.0], [0.0, 11.77]], "lowest": {"shape": "planar", "distances_between_neighbours_ang": [2.72, 2.73], "each_atom's_nearest_in_the_slab_ang": ["P 2.22, P 2.26, P 2.26", "P 2.29, P 2.29, P 2.31, In 2.51", "P 2.23, P 2.25, P 2.26"], "heights_over_the_clean_slab's_highest_atom_but_H_ang": [-0.51, -1.45, -0.52], "slab_bonds_parted": {"In–P": 4}, "largest_move_of_a_slab_atom_but_H_ang": 2.8, "bader_charge_e": -0.79, "atoms'_Hirshfeld_moments_muB": [0.2, 0.0, 0.2], "moment_of_the_cell_muB": 1.0, "highest_filled_and_lowest_empty_level_on_the_mesh_from_the_vacuum_eV": [-4.87, -4.43], "binding_within_the_cluster_lifted_off_and_frozen_eV": 3.47, "binding_of_that_frozen_cluster_to_the_slab_eV": 13.15, "distance_to_its_periodic_image_ang": 8.2, "atoms_from_its_middle_ang": ["Rh 2.15 0.46 0.32", "Rh 0.00 -0.92 -0.62", "Rh -2.15 0.47 0.31"], "nearest_slab_atoms_ang": ["P 4.09 1.48 0.71", "P -4.08 1.50 0.74", "P 0.00 1.12 0.45", "P 2.18 -1.09 -1.33", "P -2.17 -1.09 -1.33", "In 0.01 -3.28 -1.49", "In -1.63 -1.66 1.89", "In 1.56 -1.66 1.89"]}}, "lone_adatom": {"binding_against_the_free_atom_eV": {"r²SCAN+rVV10": 4.81, "PBEsol": 5.86, "rev-vdW-DF2": 5.47}, "in_r²SCAN+rVV10": {"each_atom's_nearest_in_the_slab_ang": ["P 2.24, P 2.26, P 2.26"], "heights_over_the_clean_slab's_highest_atom_but_H_ang": [-0.55], "slab_bonds_parted": {"In–P": 3}, "largest_move_of_a_slab_atom_but_H_ang": 3.01, "bader_charge_e": -0.23, "atoms'_Hirshfeld_moments_muB": [0.4], "moment_of_the_cell_muB": 1.0, "highest_filled_and_lowest_empty_level_on_the_mesh_from_the_vacuum_eV": [-4.76, -4.26]}}, "free_atom's_unpaired_electrons": {"r²SCAN+rVV10": 3.0, "PBEsol": 3.0, "rev-vdW-DF2": 3.0, "HSE06+D3(BJ)": 3.0}, "bulk_metal_cohesive_energy_eV": {"r²SCAN+rVV10": 5.79, "PBEsol": 6.68, "rev-vdW-DF2": 6.11}, "clean_slab_in_r²SCAN+rVV10": {"band_edges_from_the_vacuum_on_a_2x2_mesh_through_Gamma_eV": [-5.41, -4.07]}, "other_runs": "Those of the lone adatom, the clean slab and the other references are in this pair's record of two atoms, and each smaller cluster's in its own.", "notes_on_the_results": {"doubts": ["An atom of the lowest cluster of 2 lies 1.3 Å below the slab's highest atom but H, and so in the surface or a hollow of it.", "An atom of the lowest cluster lies 1.4 Å below the slab's highest atom but H, and so in the surface or a hollow of it.", "On the learned potentials, bonds of the slab parted under 87% of the clusters of four that were let down on it. Such structures are many, so a lower one may well have been missed, for the lone adatom too.", "The program questioned the state or energy of the lone adatom in HSE06+D3(BJ) (dispersion_reference_change)."]}, "run_times": ["relaxations with a learned potential, and not DFT, 2 runs (63 atoms): 9 to 18 s each on one shared H100.", "search for a cluster's structures on the learned potential PET-MAD-S v1.6.0 (63 atoms): 991 s on 8 vCPUs (AMD EPYC).", "search for a cluster's structures on the learned potential PET-OMat-S v1.0.0 (63 atoms): 731 s on 8 vCPUs (AMD EPYC).", "r²SCAN+rVV10 points of a first look at a cluster, in the DFT code, 4 runs (63 atoms): 104 to 123 s each on 8 vCPUs (AMD EPYC).", "r²SCAN+rVV10 points of a first look at a cluster (first steps chosen on PET-MAD-S v1.6.0, corrected to them), in the DFT code, 2 runs (63 atoms): 114 to 165 s each on 8 vCPUs (AMD EPYC).", "r²SCAN+rVV10 points of a first look at a cluster (first steps chosen on PET-OMat-S v1.0.0, corrected to them), in the DFT code, 2 runs (63 atoms): 118 to 122 s each on 8 vCPUs (AMD EPYC).", "r²SCAN+rVV10 points that relax a cluster (first steps chosen on PET-OMat-S v1.0.0, corrected to them), in the DFT code, 2 runs (63 atoms): 81 to 143 s each on 8 vCPUs (AMD EPYC).", "r²SCAN+rVV10 points that relax a cluster, with the search for lower states (first steps chosen on PET-OMat-S v1.0.0, corrected to them), in the DFT code, 2 runs (63 atoms): 215 to 503 s each on 16 vCPUs (AMD EPYC).", "search for a cluster's structures at the lone adatom's depth, on the learned potential PET-MAD-S v1.6.0, 2 runs (63 atoms): 148 to 210 s each on 16 vCPUs (AMD EPYC, Intel Xeon).", "search for a cluster's structures at the lone adatom's depth, on the learned potential PET-OMat-S v1.0.0, 2 runs (63 atoms): 100 to 106 s each on 16 vCPUs (AMD EPYC, Intel Xeon).", "r²SCAN+rVV10 points of a first look at a cluster (first steps chosen on PET-MAD-S v1.6.0, corrected to them), in the DFT code, 4 runs (63 atoms): 19 to 39 s each on one H100.", "r²SCAN+rVV10 points of a first look at a cluster (first steps chosen on PET-OMat-S v1.0.0, corrected to them), in the DFT code, 4 runs (63 atoms): 20 to 39 s each on one H100.", "r²SCAN+rVV10 points that relax a cluster (first steps chosen on PET-MAD-S v1.6.0, corrected to them), in the DFT code, 2 runs (63 atoms): 26 to 38 s each on one H100.", "r²SCAN+rVV10 points that relax a cluster (first steps chosen on PET-OMat-S v1.0.0, corrected to them), in the DFT code, 2 runs (63 atoms): 17 to 38 s each on one H100.", "r²SCAN+rVV10 points that relax a cluster, with the search for lower states (first steps chosen on PET-MAD-S v1.6.0, corrected to them), in the DFT code (63 atoms): 52 s on one H100.", "PBEsol points that relax a cluster, with the search for lower states (first steps chosen on PET-MAD-S v1.6.0, corrected to them), in the DFT code (63 atoms): 34 s on one H100.", "rev-vdW-DF2 points that relax a cluster, with the search for lower states (first steps chosen on PET-MAD-S v1.6.0, corrected to them), in the DFT code (63 atoms): 30 s on one H100.", "r²SCAN+rVV10 single points of a cluster lifted off its slab, with the search for lower states, in the DFT code (3 atoms): 59 s on one H100."]}